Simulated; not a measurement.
{"property": "local vibrational modes of a defect", "host": "silicon", "formula": "Si", "defect": "an interstitial N paired with an interstitial N", "symbol": "N_i–N_i", "charge": "0", "space_group_of_the_host": "Fd-3m", "series": ["Local modes of an interstitial N paired with another defect, in silicon", "Local modes of N_i–N_i in silicon, by charge", "Local modes of N_i–N_i(0) across hosts"], "method": "Every value is calculated by DFT, and not measured, in the plane-wave PAW program VASP 6.6.1, and is in the meta-GGA r²SCAN unless it's under another method's name. The cell has 216 sites, on the lattice of r²SCAN in our DFT code, with one mean-value k-point, a cutoff of 500 eV and the PAW files N_GW_new and Si. Each run began with a rough one in PBEsol. The form and spin that it starts from were the lowest at this charge in HSE06, in a search of many sites, shapes and spins in our DFT code, on an earlier build, in which this charge is stable for some Fermi levels. That leaves out states whose carrier spreads into the host's bands. Such a search misses a lower form in about 4% of cases. r²SCAN relaxed that start, and moved each light atom (N#2 and N#1) by ±0.02 Å along three axes. The other force constants began as the perfect supercell's in r²SCAN, with guessed springs for new bonds. Those that a local mode needs were then calculated, by further moves along it, until at least 95% of it lay along calculated moves. That analysis is by our own code. To compare methods, r²SCAN, the screened hybrid HSE06 and the GGAs PBEsol and RPBE were each set to relax the defect in a cell of 64 sites with one k-point, and to move it there along the highest of those modes, up to three (only the highest of a degenerate set), allowing for a small change in their shape. All keep that one lattice. Each method's own would change its values. There is no dispersion term, spin–orbit coupling, temperature or zero-point expansion of the lattice.", "lab_check": "For modes of heavier atoms, r²SCAN passed a check against 45 measured lines in semiconductors, with none in an oxide. It found no mode for one. Its harmonic values of the rest were 2.0% off on average and 9% at worst, and its changes between defects in one host were 8% off, with the right sign in 269 of the 270 that were over 3%. HSE06 was about 2% off, and PBEsol and RPBE 3 to 4% too low. Over both H and heavier atoms, 45 isotope shifts were 4.6% off. Most of the measured lines were read in abstracts, reviews and tables, and no mode in a gap of the host's bands was among them.", "known_error": "In four defects in silicon, a 2×2×2 k-mesh changed the local modes in this cell by at most 1.3%. But it changed the two of H beside Pt by 6% and 25%, and H beside Ag didn't converge on it, so a defect with a deep level and a soft bond can be much further off. Harder PAW files at 950 eV changed 115 defects' modes by 0.5% on average and 7% at most. Moving every atom changed three defects' by at most 0.2%. A mode near a band's edge can count as local in one cell and not in another, and one can be missed if it's weakly localised, above all in a gap, or if it lies mostly on a displaced neighbour. Under 1,000 cm⁻¹ HSE06's values, which come from its forces, are now and then rough. ", "definitions": "A local mode here lies outside the perfect crystal's phonon bands (over 1% above their top, or in a gap and 2.5% clear of them), and has at least 30% of its kinetic energy on the light atoms and their neighbours. The defect's other atoms may have modes of their own, which are given apart, and only where they were calculated and lie over 2% above the bands. The point group is that of the atoms within about 3 Å of the defect, to 0.05 Å. Modes that it makes degenerate are given as one, at their mean, since the cell's shape and its k-points can split them, and can lower the point group too. Wavenumbers are harmonic unless they're called anharmonic, and are for each element's commonest isotope. Whether a mode shows in infrared absorption or Raman scattering isn't calculated. A light atom's force constants and own wavenumbers are with every other atom held, along its three principal axes, and aren't lines of a spectrum. Its quartiles are those of the wavenumbers among which its kinetic energy along that axis is shared once all atoms move. Inside the host's bands these are rough, since they rest mostly on the perfect crystal's force constants, and are no sharp lines. A small v is a vacancy.", "structure_in_r²SCAN": {"shape": "One N lies between the sites, with 3 Si at 1.73 to 1.76 Å. One N lies between the sites, with 3 Si at 1.73 to 1.76 Å. Those two atoms are 2.47 Å apart. Of the host's other atoms, these have drawn apart: Si–Si from 2.36 to 3.13 Å and Si–Si from 2.36 to 3.13 Å.", "point_group": "C2h", "atoms_Å": {"N#1": "0.000 0.000 0.000", "N#2": "-1.627 1.621 0.901", "Si#3": "-2.799 2.795 1.391", "Si#4": "1.171 -1.174 -0.489", "Si#5": "-0.483 0.476 1.594", "Si#6": "-1.145 1.146 -0.693", "Si#7": "-2.879 0.042 -1.760", "Si#8": "1.251 1.579 2.661", "Si#9": "-1.587 -1.256 2.661", "Si#10": "-0.040 2.877 -1.760"}, "largest_force_left_eV/Å": 0.007}, "electrons_in_r²SCAN": {"net_spin_μB": 0, "least_gap_within_one_spin_at_the_k_point_eV": 1.12, "energies_of_other_net_spins_above_it_unrelaxed_with_64_sites_and_one_k_point_eV": {"2 μB": 1.3}}, "top_of_the_host's_phonon_bands_in_r²SCAN": "519 cm⁻¹, from the force constants of a perfect cell of 216 sites.", "local_modes": [{"r²SCAN_wavenumber_cm⁻¹": 1079, "degeneracy": 1, "lies": "108% above the host's phonon bands", "motion": "It's shared by N#1 and N#2.", "shares_of_its_kinetic_energy": {"N#1": 0.45, "N#2": 0.45, "Si#4": 0.04, "Si#3": 0.04}, "moves_for_a_longest_of_1": {"N#1": "-0.66 0.65 0.38", "N#2": "0.66 -0.65 -0.38", "Si#3": "-0.14 0.14 0.06", "Si#4": "0.14 -0.14 -0.06", "Si#5": "-0.02 0.02 -0.13", "Si#6": "0.02 -0.02 0.13"}, "changes_of_bonds_with_those_moves": {"N#2–Si#3": 1.2, "N#2–Si#6": -0.81, "N#2–Si#5": -0.78, "N#1–Si#4": 1.2, "N#1–Si#5": -0.82, "N#1–Si#6": -0.78}, "direction_of_N#1's_move": "13° from a ⟨111⟩ direction", "isotopes_in_r²SCAN": [{"change": "¹⁵N in place of ¹⁴N at N#2 and N#1", "wavenumber_cm⁻¹": 1046, "shift_cm⁻¹": -32.5}], "by_method_with_64_sites_and_one_k_point_cm⁻¹": {"r²SCAN": 1081, "HSE06": 1091, "PBEsol": 1053, "RPBE": 1048}, "methods'_range_as_%_of_their_mean": 4.0}, {"r²SCAN_wavenumber_cm⁻¹": 976, "degeneracy": 1, "lies": "88% above the host's phonon bands", "motion": "It's shared by N#1 and N#2.", "shares_of_its_kinetic_energy": {"N#2": 0.41, "N#1": 0.41, "Si#5": 0.05, "Si#6": 0.05, "Si#3": 0.04, "Si#4": 0.04}, "moves_for_a_longest_of_1": {"N#1": "0.64 -0.63 -0.44", "N#2": "0.64 -0.63 -0.44", "Si#3": "-0.15 0.15 0.07", "Si#4": "-0.15 0.15 0.07", "Si#5": "-0.15 0.15 0.13", "Si#6": "-0.15 0.15 0.14"}, "changes_of_bonds_with_those_moves": {"N#2–Si#3": 1.22, "N#2–Si#6": -0.96, "N#2–Si#5": -0.8, "N#1–Si#4": -1.21, "N#1–Si#5": 0.96, "N#1–Si#6": 0.79}, "direction_of_N#2's_move": "9° from a ⟨111⟩ direction", "isotopes_in_r²SCAN": [{"change": "¹⁵N in place of ¹⁴N at N#2 and N#1", "wavenumber_cm⁻¹": 950, "shift_cm⁻¹": -26.7}], "by_method_with_64_sites_and_one_k_point_cm⁻¹": {"r²SCAN": 979, "HSE06": 991, "PBEsol": 957, "RPBE": 952}, "methods'_range_as_%_of_their_mean": 4.0}, {"r²SCAN_wavenumber_cm⁻¹": 774, "degeneracy": 1, "lies": "49% above the host's phonon bands", "motion": "It's shared by N#1 and N#2.", "shares_of_its_kinetic_energy": {"N#2": 0.34, "N#1": 0.34, "Si#5": 0.15, "Si#6": 0.15}, "moves_for_a_longest_of_1": {"N#1": "-0.32 0.33 -0.89", "N#2": "-0.32 0.33 -0.89", "Si#3": "0.07 -0.07 0.02", "Si#4": "0.07 -0.07 0.02", "Si#5": "0.09 -0.10 0.45", "Si#6": "0.09 -0.10 0.45"}, "changes_of_bonds_with_those_moves": {"N#2–Si#3": -0.28, "N#2–Si#6": -1.0, "N#2–Si#5": 1.07, "N#1–Si#4": 0.28, "N#1–Si#5": 0.99, "N#1–Si#6": -1.07}, "direction_of_N#2's_move": "27° from a ⟨100⟩ direction", "isotopes_in_r²SCAN": [{"change": "¹⁵N in place of ¹⁴N at N#2 and N#1", "wavenumber_cm⁻¹": 757, "shift_cm⁻¹": -17.7}], "by_method_with_64_sites_and_one_k_point_cm⁻¹": {"r²SCAN": 775, "HSE06": 787, "PBEsol": 754, "RPBE": 749}, "methods'_range_as_%_of_their_mean": 5.0}, {"r²SCAN_wavenumber_cm⁻¹": 737, "degeneracy": 1, "lies": "42% above the host's phonon bands", "motion": "It's shared by N#1 and N#2.", "shares_of_its_kinetic_energy": {"N#1": 0.36, "N#2": 0.36, "Si#5": 0.13, "Si#6": 0.13}, "moves_for_a_longest_of_1": {"N#1": "-0.28 0.29 -0.91", "N#2": "0.28 -0.29 0.91", "Si#3": "-0.08 0.08 -0.02", "Si#4": "0.07 -0.08 0.02", "Si#5": "-0.19 0.19 0.33", "Si#6": "0.19 -0.19 -0.33"}, "changes_of_bonds_with_those_moves": {"N#2–Si#3": 0.23, "N#2–Si#6": 1.09, "N#2–Si#5": -0.84, "N#1–Si#4": 0.23, "N#1–Si#5": 1.1, "N#1–Si#6": -0.85}, "direction_of_N#1's_move": "24° from a ⟨100⟩ direction", "isotopes_in_r²SCAN": [{"change": "¹⁵N in place of ¹⁴N at N#2 and N#1", "wavenumber_cm⁻¹": 720, "shift_cm⁻¹": -17.5}]}, {"r²SCAN_wavenumber_cm⁻¹": 613, "degeneracy": 1, "lies": "18% above the host's phonon bands", "motion": "It's mostly a motion of other atoms, with under a tenth of its kinetic energy on N#2 and N#1.", "shares_of_its_kinetic_energy": {"Si#5": 0.39, "Si#6": 0.39, "Si#3": 0.04, "Si#4": 0.04, "N#1": 0.03, "N#2": 0.03}, "moves_for_a_longest_of_1": {"N#1": "0.02 -0.03 0.40", "N#2": "-0.02 0.02 -0.40", "Si#3": "-0.22 0.22 0.13", "Si#4": "0.22 -0.22 -0.13", "Si#5": "0.36 -0.37 0.86", "Si#6": "-0.36 0.37 -0.86", "Si#7": "0.15 0.07 0.13", "Si#8": "-0.15 -0.07 -0.13", "Si#9": "0.08 0.15 -0.13", "Si#10": "-0.08 -0.15 0.13"}, "changes_of_bonds_with_those_moves": {"N#2–Si#3": 0.42, "N#2–Si#6": 0.23, "N#2–Si#5": 1.0, "N#1–Si#4": 0.42, "N#1–Si#5": 0.23, "N#1–Si#6": 1.0}, "isotopes_in_r²SCAN": [{"change": "¹⁵N in place of ¹⁴N at N#2 and N#1", "wavenumber_cm⁻¹": 612, "shift_cm⁻¹": -1.5}]}, {"r²SCAN_wavenumber_cm⁻¹": 549, "degeneracy": 1, "lies": "6% above the host's phonon bands", "motion": "It's mostly a motion of other atoms, with under a tenth of its kinetic energy on N#2 and N#1.", "shares_of_its_kinetic_energy": {"Si#5": 0.22, "Si#6": 0.22, "Si#3": 0.19, "Si#4": 0.19, "Si#7": 0.03, "Si#8": 0.03}, "moves_for_a_longest_of_1": {"N#1": "-0.18 -0.10 -0.10", "N#2": "-0.18 -0.10 -0.10", "Si#3": "-0.58 0.65 0.32", "Si#4": "-0.58 0.65 0.33", "Si#5": "0.94 -0.25 -0.21", "Si#6": "0.94 -0.24 -0.21", "Si#7": "-0.38 -0.06 -0.08", "Si#8": "-0.38 -0.06 -0.08", "Si#9": "-0.18 -0.14 0.07", "Si#10": "-0.18 -0.14 0.07"}, "changes_of_bonds_with_those_moves": {"N#2–Si#3": 0.9, "N#2–Si#6": 0.46, "N#2–Si#5": 0.78, "N#1–Si#4": -0.9, "N#1–Si#5": -0.46, "N#1–Si#6": -0.78}}, {"r²SCAN_wavenumber_cm⁻¹": 548, "degeneracy": 1, "lies": "6% above the host's phonon bands", "motion": "It's mostly a motion of other atoms, with under a tenth of its kinetic energy on N#2 and N#1.", "shares_of_its_kinetic_energy": {"Si#5": 0.25, "Si#6": 0.24, "Si#9": 0.09, "Si#10": 0.09, "Si#8": 0.06, "Si#7": 0.06, "Si#3": 0.05, "Si#4": 0.05}, "moves_for_a_longest_of_1": {"N#1": "0.24 0.27 -0.02", "N#2": "0.24 0.28 -0.02", "Si#3": "-0.32 0.26 0.15", "Si#4": "-0.32 0.26 0.15", "Si#5": "-0.36 -0.93 -0.10", "Si#6": "-0.36 -0.92 -0.10", "Si#7": "0.42 0.25 0.12", "Si#8": "0.42 0.25 0.13", "Si#9": "0.21 0.56 -0.13", "Si#10": "0.20 0.55 -0.13"}, "changes_of_bonds_with_those_moves": {"N#2–Si#3": 0.42, "N#2–Si#6": 0.23, "N#2–Si#5": 0.36, "N#1–Si#4": -0.42, "N#1–Si#5": -0.23, "N#1–Si#6": -0.35}, "isotopes_in_r²SCAN": [{"change": "¹⁵N in place of ¹⁴N at N#2 and N#1", "wavenumber_cm⁻¹": 547, "shift_cm⁻¹": -0.7}]}, {"r²SCAN_wavenumber_cm⁻¹": 533, "degeneracy": 1, "lies": "3% above the host's phonon bands", "motion": "It's mostly a motion of other atoms, with under a tenth of its kinetic energy on N#2 and N#1.", "shares_of_its_kinetic_energy": {"Si#6": 0.18, "Si#5": 0.17, "Si#10": 0.1, "Si#9": 0.1, "Si#7": 0.1, "Si#8": 0.09}, "moves_for_a_longest_of_1": {"Si#3": "0.08 0.10 0.01", "Si#4": "-0.09 -0.10 -0.01", "Si#5": "0.70 0.70 0.01", "Si#6": "-0.71 -0.71 -0.01", "Si#7": "0.66 0.26 0.19", "Si#8": "-0.66 -0.26 -0.18", "Si#9": "-0.27 -0.68 0.17", "Si#10": "0.27 0.69 -0.17"}}], "light_atoms_in_r²SCAN": [{"atom": "N#2", "neighbours_Å": {"Si#3": 1.729, "Si#6": 1.732, "Si#5": 1.761}, "principal_axes": [{"axis": "-0.65 0.65 0.39", "force_constant_eV/Å²": 47.4, "own_wavenumber_cm⁻¹": 959, "quartiles_cm⁻¹": [980, 980, 1080]}, {"axis": "0.27 -0.28 0.92", "force_constant_eV/Å²": 22.1, "own_wavenumber_cm⁻¹": 656, "quartiles_cm⁻¹": [410, 740, 770]}, {"axis": "0.71 0.71 0.01", "force_constant_eV/Å²": 4.42, "own_wavenumber_cm⁻¹": 293, "quartiles_cm⁻¹": [270, 270, 320]}]}, {"atom": "N#1", "neighbours_Å": {"Si#4": 1.729, "Si#5": 1.732, "Si#6": 1.761}, "principal_axes": [{"axis": "-0.65 0.65 0.39", "force_constant_eV/Å²": 47.4, "own_wavenumber_cm⁻¹": 959, "quartiles_cm⁻¹": [980, 980, 1080]}, {"axis": "0.27 -0.28 0.92", "force_constant_eV/Å²": 22.1, "own_wavenumber_cm⁻¹": 656, "quartiles_cm⁻¹": [410, 740, 770]}, {"axis": "0.71 0.71 0.01", "force_constant_eV/Å²": 4.42, "own_wavenumber_cm⁻¹": 293, "quartiles_cm⁻¹": [270, 270, 320]}]}], "bonds_by_method_with_64_sites_and_one_k_point_Å": {"mean from N#2 to Si#3, Si#6 and Si#5": {"r²SCAN": 1.739, "HSE06": 1.737, "PBEsol": 1.747, "RPBE": 1.751}, "mean from N#1 to Si#4, Si#5 and Si#6": {"r²SCAN": 1.739, "HSE06": 1.737, "PBEsol": 1.747, "RPBE": 1.751}}, "host_crystal": {"primitive_cell_Å": ["0.0000 2.7221 -2.7221", "-2.7221 -2.7221 0.0000", "0.0000 2.7221 2.7221"], "supercell_matrices": {"216 sites": [[-3, -6, -3], [-3, 0, 3], [-3, 0, -3]], "64 sites": [[-2, -4, -2], [-2, 0, 2], [-2, 0, -2]]}}, "run_times": ["r²SCAN relaxation, force constants and local modes, in VASP, in the main cell (218 atoms): 9,298 s on 32 vCPUs (AMD EPYC).", "r²SCAN relaxation and displacements, in VASP, in the small cell (66 atoms): 1,075 s on 16 vCPUs (AMD EPYC).", "HSE06 relaxation and displacements, in VASP, in the small cell (66 atoms): 797 s on 16 vCPUs (AMD EPYC).", "PBEsol relaxation and displacements, in VASP, in the small cell (66 atoms): 143 s on 16 vCPUs (AMD EPYC).", "RPBE relaxation and displacements, in VASP, in the small cell (66 atoms): 185 s on 16 vCPUs (AMD EPYC).", "r²SCAN single point at another spin, in VASP, in the small cell (66 atoms): 79 s on 16 vCPUs (AMD EPYC)."]}